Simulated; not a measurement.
{"series": "Adsorption of chlorinating gases on Ge(100)-(2×1), with one OH and one H on each dimer, and every OH on the same side of the row", "what_changes": "the gas", "about": "These values are gathered from the members' own records, and the series may have further members that aren't given here. A pair of members is compared in the methods that have both. The methods disagree on it if two put it in opposite orders, each by more than any stated margin, and it's otherwise too close to tell if one is within that margin. Signs are counted likewise. A percentage is null where the mean size is within the margin. Agreement between methods doesn't show that they're right.", "quantities": [{"quantity": "adsorption energy, in eV", "methods_and_checks": ["Plane-wave PAW DFT, with one adsorbate in a periodic slab's cell. A learned potential proposed the poses, r²SCAN+rVV10 relaxed the best, and the other functionals took its lowest structure, which they relaxed again on metals and left as it was elsewhere, so another form may be lower in them. Each value is for the lowest structure found in which the adsorbate stays whole, counted from the clean slab and the free adsorbate, and is negative for binding. A member that reacted in every start, or in effect in its lowest structure, is missing. Reactions weren't searched for and no barrier was calculated, so a member with no remark on a lower product may be only metastable too. Members can also differ in their cell, as each one's coverage shows, and unlike surfaces in their slab's thickness and in how fully they're ended."], "members": [{"member": "HCl", "note": "0.8 per nm²; hydrogen-bonded; the search also met a lower product of a reaction, at -1.23 eV in r²SCAN+rVV10; its class is unchecked against measurements", "r²SCAN+rVV10": -0.41, "rev-vdW-DF2": -0.39, "RPBE-D3": -0.32, "HSE06-D3": -0.39, "ωB97M-V": -0.35}, {"member": "Cl2", "note": "0.8 per nm²; Cl partly bonded to the surface's O at 2.37 Å, hydrogen-bonded; the search also met a lower product of a reaction, at -3.22 eV in r²SCAN+rVV10; its class is unchecked against measurements", "r²SCAN+rVV10": -0.48, "rev-vdW-DF2": -0.47, "RPBE-D3": -0.4, "HSE06-D3": -0.37, "ωB97M-V": -0.29}, {"member": "BCl3", "note": "0.8 per nm²; B bonded to the surface's O at 1.49 Å, hydrogen-bonded; the search also met a lower product of a reaction, at -1.83 eV in r²SCAN+rVV10; its class is unchecked against measurements", "r²SCAN+rVV10": -1.45, "rev-vdW-DF2": -1.36, "RPBE-D3": -1.16, "HSE06-D3": -1.51, "ωB97M-V": -1.57}], "agreement": {"margin": 0.05, "all methods": {"on_each_member's_sign": {"agree": 3, "disagree": 0}, "on_each_pair's_order": {"agree": 2, "disagree": 1}}, "rev-vdW-DF2 against r²SCAN+rVV10": {"on_each_member's_sign": {"agree": 3, "disagree": 0}, "on_each_pair's_order": {"agree": 3, "disagree": 0}, "mean_difference": 0.04, "mean_absolute_difference_as_percent_of_the_mean_size": 5.1, "mean_absolute_difference_in_changes_between_members_as_percent_of_their_mean_size": 7.7}, "RPBE-D3 against r²SCAN+rVV10": {"on_each_member's_sign": {"agree": 3, "disagree": 0}, "on_each_pair's_order": {"agree": 3, "disagree": 0}, "mean_difference": 0.153, "mean_absolute_difference_as_percent_of_the_mean_size": 19.7, "mean_absolute_difference_in_changes_between_members_as_percent_of_their_mean_size": 20.2}, "HSE06-D3 against r²SCAN+rVV10": {"on_each_member's_sign": {"agree": 3, "disagree": 0}, "on_each_pair's_order": {"agree": 2, "disagree": 0, "too_close_to_tell": 1}, "mean_difference": 0.0233, "mean_absolute_difference_as_percent_of_the_mean_size": 8.1, "mean_absolute_difference_in_changes_between_members_as_percent_of_their_mean_size": 16.3}, "ωB97M-V against r²SCAN+rVV10": {"on_each_member's_sign": {"agree": 3, "disagree": 0}, "on_each_pair's_order": {"agree": 2, "disagree": 1}, "mean_difference": 0.0433, "mean_absolute_difference_as_percent_of_the_mean_size": 15.8, "mean_absolute_difference_in_changes_between_members_as_percent_of_their_mean_size": 29.8}}}]}